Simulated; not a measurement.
{"material": "amorphous Si₅₃Sr₄₂La₅ oxide", "family": "silicate, aluminate and oxynitride glasses", "design": {"Al": 0, "Mg": 0, "Sr": 42, "La": 5, "Y": 0, "Sc": 0, "Ta": 0, "Ti": 0, "nitrogen": 0}, "nominal_atomic_percent": {"Si": 20.74, "Sr": 16.44, "La": 1.96, "O": 60.86}, "method": "One small cell of this glass, which a learned potential quenched from the melt. r²SCAN in the DFT code relaxed the atoms without spin, in a cell whose volume the potential had set, and HSE06 was run on the result. A gap lies between a cell's highest filled and lowest empty levels at Γ, so tail and defect states count. The formation energy is from the elements' crystals and O₂ and N₂ molecules, with no correction. The quench is many orders of magnitude faster than any real melt's, and the glass has no hydrogen or pores, so a deposited film may be denser or lighter. This composition may crystallise or unmix when it is really melted.", "check_against_measurements": "None of these values has been checked against measurements.", "atoms_in_the_cell": {"La": 2, "O": 48, "Si": 16, "Sr": 13}, "shows_crystalline_order": false, "formation_energy_ev_per_atom": -3.178, "r2scan_gap_ev": 4.409, "hse06_gap_ev": 5.483, "relaxation": {"converged": true, "steps": 7, "energy_change_ev": -0.106, "largest_force_left_ev_per_angstrom": 0.039}, "structure_from_the_learned_potential": {"cubic_cell_side_angstrom": 10.627, "positions_angstrom": {"La": [[9.556, 9.152, 7.755], [5.349, 3.191, 9.758]], "O": [[5.691, 4.947, 5.401], [3.642, 3.33, 1.237], [9.425, 9.6, 2.482], [7.997, 7.279, 6.665], [1.998, 1.217, 1.637], [3.178, 9.079, 0.944], [1.637, 6.102, 9.716], [6.597, 1.112, 9.65], [5.412, 10.302, 1.806], [8.737, 4.746, 0.588], [0.519, 1.052, 9.428], [2.56, 6.382, 5.018], [2.05, 0.678, 6.375], [4.996, 0.265, 6.793], [9.465, 0.599, 6.824], [1.078, 8.912, 6.672], [5.651, 7.817, 1.146], [3.267, 3.91, 5.439], [8.857, 0.802, 4.194], [5.181, 9.5, 9.857], [5.075, 2.837, 6.995], [9.688, 1.812, 0.929], [3.329, 1.805, 9.828], [6.433, 9.058, 5.406], [7.153, 1.607, 6.071], [0.438, 8.434, 9.352], [8.385, 3.924, 3.099], [3.021, 9.344, 4.786], [7.465, 4.612, 8.836], [0.641, 10.31, 4.31], [0.056, 7.156, 0.981], [4.284, 5.189, 7.694], [6.703, 5.594, 1.893], [6.639, 3.085, 1.251], [9.472, 2.888, 5.588], [4.59, 8.27, 7.18], [5.049, 1.732, 4.505], [6.857, 9.533, 7.947], [1.209, 3.196, 0.232], [0.921, 4.784, 6.301], [9.1, 8.997, 5.117], [9.616, 6.165, 9.284], [7.58, 7.109, 3.991], [1.412, 4.378, 3.6], [5.086, 5.577, 10.435], [4.192, 6.017, 2.381], [7.885, 9.468, 10.32], [9.818, 3.38, 9.259]], "Si": [[8.716, 1.491, 5.73], [5.546, 1.606, 6.005], [7.662, 4.243, 1.717], [10.553, 2.278, 10.297], [8.878, 4.705, 9.575], [1.935, 4.901, 5.045], [7.761, 8.041, 5.259], [0.309, 6.935, 10.019], [9.702, 10.017, 3.991], [6.681, 10.152, 9.499], [4.764, 9.206, 0.825], [5.303, 6.214, 1.25], [5.65, 9.403, 6.816], [4.565, 4.314, 6.388], [1.735, 9.928, 5.573], [2.588, 2.296, 0.574]], "Sr": [[7.604, 0.77, 1.528], [3.577, 0.344, 3.195], [4.528, 7.412, 4.436], [8.327, 7.586, 1.611], [0.676, 2.518, 7.209], [0.729, 9.797, 0.856], [6.102, 6.655, 8.441], [8.203, 4.951, 5.354], [2.027, 5.449, 1.44], [2.277, 6.76, 7.452], [2.872, 10.439, 8.535], [4.929, 3.769, 3.236], [10.507, 2.63, 3.131]]}}, "structure_relaxed_by_dft": {"cubic_cell_side_angstrom": 10.627, "positions_angstrom": {"La": [[9.552, 9.166, 7.749], [5.35, 3.169, 9.758]], "O": [[5.689, 4.951, 5.444], [3.663, 3.278, 1.262], [9.39, 9.605, 2.494], [7.986, 7.281, 6.673], [2.039, 1.146, 1.616], [3.199, 9.03, 0.973], [1.584, 6.088, 9.687], [6.604, 1.092, 9.7], [5.463, 10.223, 1.823], [8.727, 4.74, 0.607], [0.542, 1.052, 9.411], [2.634, 6.363, 5.015], [2.033, 0.73, 6.323], [4.989, 0.268, 6.731], [9.506, 0.624, 6.836], [1.091, 8.954, 6.682], [5.687, 7.776, 1.048], [3.274, 3.885, 5.443], [8.827, 0.808, 4.218], [5.158, 9.514, 9.855], [5.061, 2.826, 7.007], [9.699, 1.799, 0.926], [3.343, 1.778, 9.84], [6.417, 9.044, 5.408], [7.184, 1.66, 6.134], [0.39, 8.438, 9.369], [8.367, 3.937, 3.106], [2.989, 9.38, 4.753], [7.462, 4.593, 8.846], [0.598, 10.307, 4.314], [0.046, 7.142, 0.982], [4.236, 5.158, 7.712], [6.678, 5.577, 1.913], [6.639, 3.077, 1.24], [9.501, 2.903, 5.566], [4.595, 8.29, 7.192], [5.136, 1.765, 4.491], [6.863, 9.572, 7.938], [1.234, 3.169, 0.258], [0.95, 4.835, 6.276], [9.084, 8.999, 5.135], [9.57, 6.176, 9.301], [7.581, 7.12, 3.996], [1.465, 4.362, 3.587], [5.063, 5.519, 10.434], [4.174, 6.053, 2.351], [7.871, 9.43, 10.314], [9.838, 3.394, 9.287]], "Si": [[8.739, 1.511, 5.748], [5.574, 1.629, 6.007], [7.644, 4.239, 1.722], [10.573, 2.265, 10.299], [8.868, 4.702, 9.595], [1.968, 4.904, 5.026], [7.748, 8.038, 5.268], [0.278, 6.933, 10.021], [9.66, 10.025, 4.004], [6.669, 10.137, 9.504], [4.777, 9.172, 0.816], [5.302, 6.196, 1.225], [5.653, 9.417, 6.817], [4.553, 4.303, 6.403], [1.719, 9.964, 5.559], [2.605, 2.26, 0.59]], "Sr": [[7.601, 0.783, 1.524], [3.656, 0.378, 3.193], [4.497, 7.488, 4.371], [8.319, 7.592, 1.606], [0.698, 2.587, 7.207], [0.772, 9.748, 0.918], [6.067, 6.621, 8.434], [8.192, 4.956, 5.362], [2.039, 5.425, 1.376], [2.25, 6.76, 7.424], [2.82, 10.477, 8.499], [4.878, 3.83, 3.277], [10.503, 2.658, 3.125]]}}, "run_times": ["a learned potential's quench at 7 K/ps in LAMMPS, 4 melts to a run, 4 runs (399 to 401 atoms): 3,551 to 4,432 s each on 4 vCPUs (AMD EPYC).", "a learned potential's quench of 6 small cells in LAMMPS (79 atoms): 444 s on 4 vCPUs (AMD EPYC).", "r²SCAN relaxation, 6 runs (79 to 82 atoms): 25 to 67 s each on 16 vCPUs (AMD EPYC, Intel Xeon).", "r²SCAN single point, 6 runs (79 to 82 atoms): 8 to 14 s each on 16 vCPUs (AMD EPYC, Intel Xeon).", "HSE06 single point, 6 runs (79 to 82 atoms): 13 to 21 s each on 16 vCPUs (AMD EPYC)."]}